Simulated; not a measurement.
{"series": "Local modes of Ga_Mg–H_i in rock-salt MgO, by charge", "what_changes": "the charge", "about": "These values are gathered from the members' own records, and the series may have further members that aren't given here. A pair of members is compared in the methods that have both. The methods disagree on it if two put it in opposite orders, each by more than any stated margin, and it's otherwise too close to tell if one is within that margin. Signs are counted likewise. A percentage is null where the mean size is within the margin. Agreement between methods doesn't show that they're right.", "quantities": [{"quantity": "the harmonic wavenumber of the highest local vibrational mode of the defect's light atoms and their neighbours, in cm⁻¹", "methods_and_checks": ["Plane-wave PAW DFT in VASP, by finite displacements, in cells of 64 to 224 sites. Each method relaxes the defect itself, on one fixed lattice. A mode counts as local only outside the host's phonon bands, so a defect with none may still vibrate faster than one whose mode lies in a gap between them. Another method's value is for the mode that is highest in r²SCAN, though it may not be that method's own highest. It's r²SCAN's value times their ratio, which may be from a smaller cell or fewer k-points. A small v is a vacancy. For modes of H, r²SCAN passed a check against 43 measured lines, mostly stretches, in Si, Ge, III–V and II–VI compounds and oxides. Taking the anharmonic fundamental where one is given, it was 3.3% off on average and 12% at worst, and its changes between defects in one host were 15% off, with the right sign in all 61 that were over 3%. Ten of those stretches have only a harmonic value, which was 5% too high on average. With the same anharmonic shifts, HSE06 was about 4% off (mostly too high), PBEsol 6% (mostly too low) and RPBE 3%."], "members": [{"member": "-2", "note": "In r²SCAN it lies 151% above the host's phonon bands. The light atom with the largest share is H (98%), which is nearest to Ga at 1.69 Å and Mg at 1.78 Å.", "r²SCAN": 1762.0, "HSE06": 1736.0, "PBEsol": 1661.0, "RPBE": 1670.0}, {"member": "0", "note": "In r²SCAN it lies 231% above the host's phonon bands. The light atom with the largest share is H (98%), which is nearest to Ga at 1.46 Å and Mg at 2.06 Å.", "r²SCAN": 2327.0, "HSE06": 2331.0, "PBEsol": 2252.0, "RPBE": 2211.0}], "agreement": {"margin": 10.0, "all methods": {"on_each_member's_sign": {"agree": 2, "disagree": 0}, "on_each_pair's_order": {"agree": 1, "disagree": 0}}, "HSE06 against r²SCAN": {"on_each_member's_sign": {"agree": 2, "disagree": 0}, "on_each_pair's_order": {"agree": 1, "disagree": 0}, "mean_difference": -11.0, "mean_absolute_difference_as_percent_of_the_mean_size": 0.7, "mean_absolute_difference_in_changes_between_members_as_percent_of_their_mean_size": 5.3}, "PBEsol against r²SCAN": {"on_each_member's_sign": {"agree": 2, "disagree": 0}, "on_each_pair's_order": {"agree": 1, "disagree": 0}, "mean_difference": -88.0, "mean_absolute_difference_as_percent_of_the_mean_size": 4.3, "mean_absolute_difference_in_changes_between_members_as_percent_of_their_mean_size": 4.6}, "RPBE against r²SCAN": {"on_each_member's_sign": {"agree": 2, "disagree": 0}, "on_each_pair's_order": {"agree": 1, "disagree": 0}, "mean_difference": -104.0, "mean_absolute_difference_as_percent_of_the_mean_size": 5.1, "mean_absolute_difference_in_changes_between_members_as_percent_of_their_mean_size": 4.2}}}]}